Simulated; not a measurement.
{"material": "amorphous La₅₁Si₄₁Mg₈ oxide", "family": "silicate, aluminate and oxynitride glasses", "design": {"Al": 0, "Mg": 8, "Sr": 0, "La": 51, "Y": 0, "Sc": 0, "Ta": 0, "Ti": 0, "nitrogen": 0}, "nominal_atomic_percent": {"La": 19.14, "Si": 15.38, "Mg": 3.0, "O": 62.48}, "method": "One small cell of this glass, which a learned potential quenched from the melt. r²SCAN in the DFT code relaxed the atoms without spin, in a cell whose volume the potential had set, and HSE06 was run on the result. A gap lies between a cell's highest filled and lowest empty levels at Γ, so tail and defect states count. The formation energy is from the elements' crystals and O₂ and N₂ molecules, with no correction. The quench is many orders of magnitude faster than any real melt's, and the glass has no hydrogen or pores, so a deposited film may be denser or lighter. This composition may crystallise or unmix when it is really melted.", "check_against_measurements": "None of these values has been checked against measurements.", "atoms_in_the_cell": {"La": 16, "Mg": 2, "O": 50, "Si": 12}, "shows_crystalline_order": false, "formation_energy_ev_per_atom": -3.376, "r2scan_gap_ev": 4.355, "hse06_gap_ev": 5.491, "relaxation": {"converged": true, "steps": 6, "energy_change_ev": -0.115, "largest_force_left_ev_per_angstrom": 0.059}, "structure_from_the_learned_potential": {"cubic_cell_side_angstrom": 10.564, "positions_angstrom": {"La": [[5.499, 6.304, 1.225], [8.733, 4.403, 9.77], [5.152, 3.009, 9.38], [8.703, 5.067, 5.102], [8.405, 9.103, 5.971], [8.372, 9.088, 10.26], [1.285, 10.184, 2.12], [1.27, 4.164, 7.238], [3.096, 2.96, 2.545], [2.353, 6.541, 4.418], [0.752, 0.77, 9.184], [5.451, 7.22, 6.964], [7.608, 2.771, 2.091], [3.294, 0.387, 6.609], [6.46, 1.713, 5.448], [10.479, 1.703, 4.945]], "Mg": [[3.036, 8.553, 9.514], [5.589, 9.796, 1.209]], "O": [[8.606, 1.247, 6.574], [4.582, 1.638, 0.944], [3.778, 8.298, 5.261], [9.741, 3.868, 1.333], [0.162, 4.007, 5.255], [9.394, 7.202, 4.407], [8.423, 6.7, 9.432], [3.37, 5.141, 6.11], [1.465, 1.746, 6.878], [1.361, 7.082, 6.479], [0.289, 9.579, 5.931], [1.408, 4.787, 2.738], [5.345, 4.987, 7.912], [2.8, 4.308, 8.961], [3.305, 6.746, 10.167], [9.792, 0.848, 2.665], [6.936, 5.195, 3.104], [3.377, 9.818, 0.479], [6.295, 8.361, 5.082], [5.417, 3.037, 3.487], [7.039, 8.919, 7.991], [6.499, 8.086, 0.629], [4.864, 0.079, 4.72], [1.748, 9.248, 8.105], [7.389, 2.768, 8.428], [9.755, 5.335, 7.68], [1.103, 5.262, 0.179], [9.915, 8.087, 7.831], [0.993, 8.004, 3.054], [7.941, 10.556, 4.239], [8.222, 2.93, 4.268], [9.953, 2.71, 8.496], [9.125, 8.874, 2.404], [8.888, 0.487, 9.032], [6.711, 4.159, 0.345], [7.86, 6.752, 6.758], [3.732, 4.46, 0.736], [4.308, 5.432, 3.376], [7.415, 0.206, 1.667], [3.379, 1.128, 9.094], [1.915, 1.325, 3.701], [6.058, 10.475, 9.923], [5.661, 0.536, 7.351], [9.916, 6.358, 1.903], [0.194, 9.781, 0.161], [4.464, 2.75, 6.672], [2.012, 1.503, 0.701], [5.892, 4.672, 5.477], [4.489, 8.967, 8.249], [4.845, 8.751, 2.785]], "Si": [[0.297, 5.024, 1.61], [8.629, 1.775, 8.109], [8.987, 6.723, 7.931], [3.424, 0.852, 0.131], [8.532, 10.391, 2.759], [9.991, 7.584, 2.976], [4.661, 4.33, 6.595], [0.791, 8.474, 7.02], [4.969, 9.039, 4.359], [2.712, 5.237, 10.281], [5.622, 4.623, 3.839], [5.826, 9.935, 8.446]]}}, "structure_relaxed_by_dft": {"cubic_cell_side_angstrom": 10.564, "positions_angstrom": {"La": [[5.485, 6.313, 1.249], [8.711, 4.405, 9.743], [5.142, 2.972, 9.378], [8.716, 5.062, 5.112], [8.407, 9.094, 5.96], [8.376, 9.087, 10.27], [1.306, 10.152, 2.107], [1.274, 4.13, 7.237], [3.086, 2.949, 2.559], [2.383, 6.577, 4.426], [0.749, 0.798, 9.215], [5.431, 7.273, 7.009], [7.603, 2.762, 2.104], [3.274, 0.368, 6.6], [6.467, 1.699, 5.459], [10.467, 1.673, 4.917]], "Mg": [[2.988, 8.57, 9.518], [5.571, 9.792, 1.202]], "O": [[8.601, 1.172, 6.604], [4.591, 1.622, 0.963], [3.756, 8.378, 5.268], [9.712, 3.867, 1.315], [0.141, 3.975, 5.263], [9.383, 7.202, 4.4], [8.445, 6.713, 9.423], [3.389, 5.16, 6.114], [1.476, 1.745, 6.861], [1.38, 7.097, 6.472], [0.29, 9.586, 5.891], [1.378, 4.777, 2.749], [5.353, 4.996, 7.932], [2.813, 4.279, 8.967], [3.265, 6.749, 10.134], [9.803, 0.819, 2.621], [6.942, 5.171, 3.093], [3.389, 9.813, 0.478], [6.274, 8.396, 5.1], [5.425, 3.031, 3.482], [7.026, 8.952, 8.026], [6.461, 8.083, 0.591], [4.873, 0.115, 4.672], [1.748, 9.283, 8.069], [7.386, 2.763, 8.4], [9.761, 5.345, 7.642], [1.097, 5.221, 0.166], [9.92, 8.102, 7.798], [0.985, 7.982, 3.073], [7.987, 10.558, 4.242], [8.23, 2.908, 4.288], [9.952, 2.716, 8.454], [9.118, 8.853, 2.382], [8.887, 0.522, 9.113], [6.714, 4.105, 0.339], [7.858, 6.776, 6.764], [3.733, 4.488, 0.747], [4.321, 5.437, 3.408], [7.405, 0.182, 1.681], [3.387, 1.138, 9.122], [1.924, 1.314, 3.698], [6.079, 10.534, 9.942], [5.652, 0.551, 7.362], [9.897, 6.347, 1.889], [0.223, 9.729, 0.122], [4.479, 2.767, 6.686], [2.017, 1.481, 0.734], [5.917, 4.667, 5.476], [4.481, 9.01, 8.299], [4.845, 8.733, 2.787]], "Si": [[0.285, 5.013, 1.599], [8.629, 1.762, 8.113], [9.004, 6.737, 7.917], [3.43, 0.843, 0.152], [8.546, 10.373, 2.748], [9.989, 7.571, 2.966], [4.685, 4.349, 6.607], [0.801, 8.5, 6.985], [4.966, 9.069, 4.354], [2.717, 5.226, 10.271], [5.632, 4.611, 3.844], [5.82, 9.971, 8.484]]}}, "run_times": ["a learned potential's quench at 7 K/ps in LAMMPS, 4 melts to a run, 4 runs (397 to 400 atoms): 2,312 to 2,720 s each on 4 vCPUs (Intel Xeon).", "a learned potential's quench of 6 small cells in LAMMPS (80 atoms): 213 s on 4 vCPUs (AMD EPYC).", "r²SCAN relaxation, 6 runs (77 to 83 atoms): 27 to 116 s each on 16 vCPUs (AMD EPYC).", "r²SCAN single point, 6 runs (77 to 83 atoms): 6 to 17 s each on 16 vCPUs (AMD EPYC).", "HSE06 single point, 6 runs (77 to 83 atoms): 14 to 26 s each on 16 vCPUs (AMD EPYC)."]}